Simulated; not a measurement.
{"material": "Pmmn CuTe(001) on Cmc2₁ Bi₂SiO₅(100)", "family": "metals on semiconductors and insulators", "design": {"substrate": "Bi2SiO5", "film": "CuTe", "fit": 1}, "method": "One abrupt interface between two stoichiometric slabs in vacuum, at 0 K, with the film strained to the substrate. Indices are on the axes of each space group's standard setting. Each crystal was relaxed beforehand in r²SCAN+rVV10 in VASP. The learned potential PET-MAD ranked its faces and endings, and with D3 chose the arrangement, and but for magnetic metals and some other magnets set the film's thinning and inner displacements and each slab's far face, which DFT holds as they are. r²SCAN+rVV10 in our DFT code (PAW, 480 eV, dipole correction) relaxed up to 6 Å on each side of the interface, and the same atoms of each slab alone, for up to three pairs of endings. The values are those of the pair with the highest work of separation less the cost of its two cuts, which is the potential's less what the bare slabs gain in DFT. Band edges are those of the unstrained bulk crystals in HSE06, plus any spin–orbit shift, lined up by the atoms' potentials in each slab's middle, and followed to the interface along any field there. The spin–orbit shifts of Bi₂SiO₅ are HSE06's own, on that build. They're how far the whole zone's edges move, against the mean potential, when the coupling is turned on.", "check_against_measurements": {"summary": "The barriers were compared with published measurements on 249 pairs, whatever face was measured and with a pair's two barriers related by its measured gap, and were 0.45 eV off for electrons and 0.53 for holes (root mean square), with the largest misses on wide gaps. Their differences between two substrates under one metal beat predicting none, though for electrons only narrowly without the gaps of over 5 eV, but those between two metals on one substrate didn't: they were 0.44 eV off against 0.38, though 70% of those measured at 0.2 eV or more had the right sign. The works were compared with those of 62 pairs, mostly from liquid drops on ceramics or glass and then raised by 28% (the median by which the solid metals' calculated surface energies exceed their liquids' measured surface tensions), and were 0.76 J/m² too high on average, most of all on nitrides, SiC and diamond, and their differences were worse than predicting none (1.04 against 0.54 J/m²). The dipole is unchecked. Where two metals' barriers were calculated to differ by 0.65 eV or more, the measured difference was typically a third of that, so a ranking of metals is the calculation's, and may not hold in real contacts. The 25 electron barriers that were calculated at 0.6 eV or less, with 1.5 eV or more for holes, were 0.5 eV too low on average. About a fifth of the library was added after this comparison: most of its magnets, ordered alloys and semimetals, every crystal of over 24 atoms, and those with Pr, Nd or a noble gas. Eleven electron barriers with those metals, seven of them Cr's, were then 0.77 eV off, or 0.43 without Cr on BN, which was 2.2 eV too low. Three more were stopped unfinished.", "properties": {"electron barrier": {"bar": "missed, with an error in a change of substrate of 0.63 eV, against a bar of 0.40 and 1.31 for predicting no change", "least_change_taken_as_resolved": "0.65 eV"}, "hole barrier": {"bar": "missed, with an error in a change of substrate of 0.80 eV, against a bar of 0.40 and 1.71 for predicting no change", "least_change_taken_as_resolved": "0.8 eV"}}, "failed": {"a barrier's change between two metals on one substrate": "an error of 0.44 eV, against a bar of 0.40 and 0.38 for predicting no change", "work of separation": "an error in a change of 1.04 J/m², against a bar of 0.45 and 0.54 for predicting no change"}}, "known_limit": "Against measurements of liquid metals on crystals with a gap, this method's works of separation did worse than predicting no change. They are those of ideal, clean faces, and can be many times the measured ones, above all on diamond, SiC and nitrides. Our DFT code often warns that a k-mesh, which is shifted off Γ, lacks the crystal's symmetry. For 107 bulk crystals with that warning, the HSE06 gaps were within 0.1 eV of VASP's. Its effect on the slabs is untested.", "warnings": ["Nothing tests how far the two crystals would react in time, or whether this interface could be grown. Other faces, endings or oxygen contents can give very different values."], "caution": "Some of these results are doubtful; see the notes after them.", "substrate": {"formula": "Bi2SiO5", "space_group": "Cmc2_1", "lattice_lengths_A": [15.134, 5.467, 5.31], "face": "(100)", "cells_in_the_ending": 1, "outer_planes_before_relaxing": "O₂, Bi₂ at 1.3 Å, O₂ at 2.4 Å (the cut goes through a plane of O₄, and leaves it partly filled, with O₂)", "on_the_relaxed_bare_face": "each element's outermost atom lies at a depth of 0.0 Å for Bi, 0.4 Å for O and 4.1 Å for Si", "hse06_gap_eV": 3.65, "r2scan_rvv10_gap_without_spin_orbit_coupling_eV": 3.26, "spin_orbit_coupling_included": true, "bare_ionisation_energy_eV": 6.68, "bare_electron_affinity_eV": 3.03}, "film": {"formula": "CuTe", "space_group": "Pmmn", "lattice_lengths_A": [3.195, 3.984, 7.101], "face": "(001)", "cells_in_the_ending": 1, "outer_planes_before_relaxing": "Te, Cu at 1.7 Å, Cu at 2.2 Å", "on_the_relaxed_bare_face": "each element's outermost atom lies at a depth of 0.0 Å for Te and 1.7 Å for Cu", "note": "The lattice lengths are the unstrained crystal's, and the bare levels the strained film's.", "bare_work_function_eV": 4.55}, "fit": "7 cells of CuTe(001) on 3 of Bi₂SiO₅(100), with [210] along [01-1], in 87.1 Å² and 200 atoms; the film is strained by +1.3% and −3.5% in the plane and +1.1% along its normal", "values": {"electron_barrier_eV": 1.73, "hole_barrier_eV": 1.92, "work_of_separation_J_per_m2": 0.26, "shortest_distance_across_A": 3.31, "interface_dipole_eV": -0.21}, "standard_errors": {}, "definitions": {"electron_barrier_eV": "The substrate's conduction edge less the Fermi level.", "hole_barrier_eV": "The Fermi level less the substrate's valence edge.", "work_of_separation_J_per_m2": "The energy to part the interface into two relaxed slabs, with the film still strained.", "shortest_distance_across_A": "The shortest distance between an atom of the substrate and one of the film.", "interface_dipole_eV": "How far joining raises the film's levels against the substrate's, from where a common vacuum level puts them."}, "search": ["the learned potential PET-MAD, with D3's dispersion, relaxed 32 placings, and has a work of separation of 0.26 J/m² for this one", "Bi₂SiO₅ ends, before relaxing and in one cell of its face, in O₂, Bi₂ at 1.3 Å, O₂ at 2.4 Å (the cut goes through a plane of O₄, and leaves it partly filled, with O₂)", "CuTe ends, before relaxing and in one cell of its face, in Te, Cu at 1.7 Å, Cu at 2.2 Å"], "other_endings": [], "bonding": "shortest distance across 3.31 Å (Te–Bi, the film's atom first); contacts within 1.17 times their covalent radii and 0.7 Å of both atoms' shortest: Te–Bi 1.1 per nm² at 3.31 Å", "structure": {"cell_A": [[5.31, 5.467, 0.0], [-10.62, 5.467, 0.0], [0.0, 0.0, 50.4]], "symbols": "O O Bi Bi O O Si Si O O O O Bi Bi O O O O Bi Bi O O Si Si O O O O Bi Bi O O O O Bi Bi O O Si Si O O O O Bi Bi O O O O Bi Bi O O Si Si O O O O Bi Bi O O O O Bi Bi O O Si Si O O O O Bi Bi O O O O Bi Bi O O Si Si O O O O Bi Bi O O O O Bi Bi O O Si Si O O O O Bi Bi O O O O Bi Bi O O Si Si O O O O Bi Bi O O O O Bi Bi O O Si Si O O O O Bi Bi O O Te Cu Cu Te Te Cu Cu Te Te Cu Cu Te Te Cu Cu Te Te Cu Cu Te Te Cu Cu Te Te Cu Cu Te Te Cu Cu Te Te Cu Cu Te Te Cu Cu Te Te Cu Cu Te Te Cu Cu Te Te Cu Cu Te Te Cu Cu Te", "substrate_atoms": 144, "positions_from_the_learned_potential_A": [[-8.94, 4.93, 7.03], [-0.98, 6.01, 7.03], [-5.39, 9.94, 8.02], [-2.73, 6.46, 8.02], [-7.47, 4.85, 9.46], [-4.81, 6.09, 9.46], [-5.04, 7.23, 10.58], [-2.39, 9.18, 10.58], [-1.17, 8.04, 10.36], [-3.83, 8.37, 10.36], [-4.97, 6.65, 12.08], [-7.63, 4.29, 12.08], [-2.63, 6.68, 13.09], [-5.29, 9.72, 13.09], [-1.2, 5.52, 14.38], [-9.17, 5.41, 14.38], [-3.86, 8.15, 14.39], [-1.2, 8.25, 14.39], [-5.29, 6.99, 15.67], [-2.63, 9.41, 15.67], [-2.26, 7.25, 16.78], [-4.92, 9.15, 16.78], [-5.03, 9.95, 18.17], [-2.37, 6.45, 18.17], [-6.44, 5.34, 18.17], [-3.79, 5.6, 18.17], [-4.92, 9.15, 19.56], [-2.26, 7.25, 19.56], [-2.63, 9.41, 20.66], [-5.29, 6.99, 20.66], [-1.2, 8.25, 21.94], [-3.86, 8.15, 21.94], [-9.17, 5.41, 21.96], [-1.2, 5.52, 21.96], [-5.29, 9.72, 23.24], [-2.63, 6.68, 23.24], [-7.57, 4.35, 24.33], [-5.0, 6.5, 24.23], [-5.01, 7.14, 25.71], [-2.37, 9.09, 25.77], [-1.03, 8.15, 25.99], [-3.68, 8.1, 25.82], [-5.02, 6.04, 26.89], [-7.92, 4.63, 27.0], [-3.7, 5.33, 28.52], [-5.04, 10.11, 28.49], [-1.38, 6.44, 28.91], [-8.77, 5.37, 29.61], [1.68, 4.93, 7.03], [-6.29, 6.01, 7.03], [-0.08, 4.47, 8.02], [-8.04, 6.46, 8.02], [3.15, 4.85, 9.46], [0.5, 0.62, 9.46], [0.27, 1.76, 10.58], [2.92, 3.71, 10.58], [-6.48, 8.04, 10.36], [1.48, 2.9, 10.36], [0.34, 1.19, 12.08], [2.99, 4.29, 12.08], [-7.94, 6.68, 13.09], [0.02, 4.26, 13.09], [-6.51, 5.52, 14.38], [1.45, 5.41, 14.38], [1.45, 2.68, 14.39], [-6.51, 8.25, 14.39], [0.02, 1.52, 15.67], [2.68, 3.94, 15.67], [-7.57, 7.25, 16.78], [0.39, 3.68, 16.78], [0.28, 4.49, 18.17], [-7.68, 6.45, 18.17], [4.18, 5.34, 18.17], [-9.1, 5.6, 18.17], [0.39, 3.68, 19.56], [-7.57, 7.25, 19.56], [2.68, 3.94, 20.66], [0.02, 1.52, 20.66], [-6.51, 8.25, 21.94], [1.45, 2.68, 21.94], [1.45, 5.41, 21.96], [-6.51, 5.52, 21.96], [0.02, 4.26, 23.24], [-7.94, 6.68, 23.24], [3.06, 4.48, 24.47], [0.39, 1.0, 24.34], [0.32, 1.74, 25.77], [2.98, 3.67, 25.87], [-6.35, 8.09, 25.9], [1.62, 2.73, 25.87], [0.21, 0.82, 27.08], [3.0, 4.49, 27.25], [-7.18, 5.98, 28.41], [-0.17, 4.91, 28.22], [-5.8, 4.62, 29.17], [1.27, 6.04, 29.38], [-3.63, 4.93, 7.03], [-0.98, 0.54, 7.03], [-5.39, 4.47, 8.02], [2.58, 6.46, 8.02], [-2.16, 4.85, 9.46], [0.5, 6.09, 9.46], [0.27, 7.23, 10.58], [-2.39, 3.71, 10.58], [-1.17, 2.57, 10.36], [-3.83, 2.9, 10.36], [0.34, 6.65, 12.08], [-2.32, 4.29, 12.08], [2.68, 6.68, 13.09], [-5.29, 4.26, 13.09], [4.11, 5.52, 14.38], [-3.86, 5.41, 14.38], [-3.86, 2.68, 14.39], [-1.2, 2.79, 14.39], [0.02, 6.99, 15.67], [-2.63, 3.94, 15.67], [-2.26, 1.78, 16.78], [-4.92, 3.68, 16.78], [-5.03, 4.49, 18.17], [2.94, 6.45, 18.17], [-1.13, 5.34, 18.17], [1.52, 5.6, 18.17], [-4.92, 3.68, 19.56], [-2.26, 1.78, 19.56], [-2.63, 3.94, 20.66], [0.02, 6.99, 20.66], [-1.2, 2.79, 21.94], [-3.86, 2.68, 21.94], [-3.86, 5.41, 21.96], [4.11, 5.52, 21.96], [-5.29, 4.26, 23.24], [2.68, 6.68, 23.24], [-2.26, 4.43, 24.23], [0.26, 6.66, 24.15], [0.3, 7.27, 25.63], [-2.34, 3.72, 25.67], [-1.03, 2.72, 25.79], [-3.71, 2.82, 25.74], [0.59, 6.09, 26.68], [-2.27, 4.76, 26.9], [2.92, 6.56, 28.1], [0.0, 7.93, 29.83], [4.22, 5.8, 29.56], [-3.53, 3.22, 28.88], [3.28, 5.78, 43.37], [1.39, 6.17, 41.67], [-1.63, 1.89, 41.17], [-3.55, 2.26, 39.47], [3.26, 5.76, 36.32], [1.36, 6.09, 34.62], [-1.58, 1.89, 34.22], [-3.46, 2.19, 32.51], [-0.51, 6.56, 43.37], [-2.4, 6.95, 41.67], [-0.11, 8.13, 41.17], [-2.04, 8.51, 39.47], [-0.54, 6.57, 36.3], [-2.43, 6.92, 34.58], [-0.14, 8.1, 34.11], [-2.11, 8.56, 32.46], [-4.3, 7.34, 43.37], [-6.19, 7.73, 41.67], [-3.91, 8.92, 41.17], [-5.83, 9.29, 39.47], [-4.31, 7.3, 36.31], [-6.22, 7.71, 34.6], [-3.98, 8.88, 34.18], [-5.83, 9.33, 32.42], [2.53, 2.65, 43.37], [0.63, 3.04, 41.67], [2.92, 4.23, 41.17], [1.0, 4.6, 39.47], [2.52, 2.64, 36.33], [0.64, 3.09, 34.63], [2.91, 4.19, 34.14], [1.01, 4.55, 32.41], [-1.27, 3.43, 43.37], [-3.16, 3.83, 41.67], [-0.87, 5.01, 41.17], [-2.8, 5.38, 39.47], [-1.28, 3.46, 36.32], [-3.17, 3.86, 34.6], [-0.9, 4.99, 34.1], [-2.81, 5.38, 32.4], [-5.06, 4.21, 43.37], [-6.95, 4.61, 41.67], [-4.67, 5.79, 41.17], [-6.59, 6.16, 39.47], [-5.07, 4.2, 36.29], [-6.96, 4.62, 34.61], [-4.7, 5.78, 34.1], [-6.62, 6.18, 32.42], [-8.85, 5.0, 43.37], [5.18, 5.39, 41.67], [-8.46, 6.57, 41.17], [0.24, 1.48, 39.47], [-8.85, 4.99, 36.32], [5.17, 5.38, 34.63], [-8.49, 6.58, 34.15], [0.25, 1.44, 32.43]], "relaxed_positions_A": [[-8.94, 4.93, 7.03], [-0.98, 6.01, 7.03], [-5.39, 9.94, 8.02], [-2.73, 6.46, 8.02], [-7.47, 4.85, 9.46], [-4.81, 6.09, 9.46], [-5.04, 7.23, 10.58], [-2.39, 9.18, 10.58], [-1.17, 8.04, 10.36], [-3.83, 8.37, 10.36], [-4.97, 6.65, 12.08], [-7.63, 4.29, 12.08], [-2.63, 6.68, 13.09], [-5.29, 9.72, 13.09], [-1.2, 5.52, 14.38], [-9.17, 5.41, 14.38], [-3.86, 8.15, 14.39], [-1.2, 8.25, 14.39], [-5.29, 6.99, 15.67], [-2.63, 9.41, 15.67], [-2.26, 7.25, 16.78], [-4.92, 9.15, 16.78], [-5.03, 9.95, 18.17], [-2.37, 6.45, 18.17], [-6.44, 5.34, 18.17], [-3.79, 5.6, 18.17], [-4.92, 9.15, 19.56], [-2.26, 7.25, 19.56], [-2.63, 9.41, 20.66], [-5.29, 6.99, 20.66], [-1.2, 8.25, 21.94], [-3.86, 8.15, 21.94], [-9.17, 5.41, 21.96], [-1.2, 5.52, 21.96], [-5.29, 9.72, 23.24], [-2.63, 6.68, 23.24], [-7.6, 4.35, 24.33], [-5.01, 6.52, 24.22], [-5.02, 7.15, 25.7], [-2.38, 9.09, 25.77], [-1.03, 8.17, 25.98], [-3.68, 8.08, 25.84], [-5.06, 6.03, 26.87], [-7.93, 4.63, 27.0], [-3.73, 5.36, 28.49], [-5.04, 10.07, 28.45], [-1.39, 6.49, 28.89], [-8.79, 5.35, 29.59], [1.68, 4.93, 7.03], [-6.29, 6.01, 7.03], [-0.08, 4.47, 8.02], [-8.04, 6.46, 8.02], [3.15, 4.85, 9.46], [0.5, 0.62, 9.46], [0.27, 1.76, 10.58], [2.92, 3.71, 10.58], [-6.48, 8.04, 10.36], [1.48, 2.9, 10.36], [0.34, 1.19, 12.08], [2.99, 4.29, 12.08], [-7.94, 6.68, 13.09], [0.02, 4.26, 13.09], [-6.51, 5.52, 14.38], [1.45, 5.41, 14.38], [1.45, 2.68, 14.39], [-6.51, 8.25, 14.39], [0.02, 1.52, 15.67], [2.68, 3.94, 15.67], [-7.57, 7.25, 16.78], [0.39, 3.68, 16.78], [0.28, 4.49, 18.17], [-7.68, 6.45, 18.17], [4.18, 5.34, 18.17], [-9.1, 5.6, 18.17], [0.39, 3.68, 19.56], [-7.57, 7.25, 19.56], [2.68, 3.94, 20.66], [0.02, 1.52, 20.66], [-6.51, 8.25, 21.94], [1.45, 2.68, 21.94], [1.45, 5.41, 21.96], [-6.51, 5.52, 21.96], [0.02, 4.26, 23.24], [-7.94, 6.68, 23.24], [3.03, 4.46, 24.45], [0.36, 1.01, 24.33], [0.3, 1.74, 25.77], [2.96, 3.66, 25.86], [-6.35, 8.1, 25.9], [1.62, 2.7, 25.89], [0.18, 0.81, 27.08], [2.98, 4.5, 27.24], [-7.22, 6.0, 28.41], [-0.2, 4.93, 28.2], [-5.82, 4.66, 29.19], [1.25, 6.06, 29.37], [-3.63, 4.93, 7.03], [-0.98, 0.54, 7.03], [-5.39, 4.47, 8.02], [2.58, 6.46, 8.02], [-2.16, 4.85, 9.46], [0.5, 6.09, 9.46], [0.27, 7.23, 10.58], [-2.39, 3.71, 10.58], [-1.17, 2.57, 10.36], [-3.83, 2.9, 10.36], [0.34, 6.65, 12.08], [-2.32, 4.29, 12.08], [2.68, 6.68, 13.09], [-5.29, 4.26, 13.09], [4.11, 5.52, 14.38], [-3.86, 5.41, 14.38], [-3.86, 2.68, 14.39], [-1.2, 2.79, 14.39], [0.02, 6.99, 15.67], [-2.63, 3.94, 15.67], [-2.26, 1.78, 16.78], [-4.92, 3.68, 16.78], [-5.03, 4.49, 18.17], [2.94, 6.45, 18.17], [-1.13, 5.34, 18.17], [1.52, 5.6, 18.17], [-4.92, 3.68, 19.56], [-2.26, 1.78, 19.56], [-2.63, 3.94, 20.66], [0.02, 6.99, 20.66], [-1.2, 2.79, 21.94], [-3.86, 2.68, 21.94], [-3.86, 5.41, 21.96], [4.11, 5.52, 21.96], [-5.29, 4.26, 23.24], [2.68, 6.68, 23.24], [-2.27, 4.42, 24.22], [0.25, 6.67, 24.14], [0.29, 7.28, 25.62], [-2.35, 3.72, 25.66], [-1.03, 2.74, 25.81], [-3.7, 2.81, 25.74], [0.58, 6.1, 26.68], [-2.28, 4.78, 26.89], [2.92, 6.53, 28.11], [-0.01, 7.95, 29.81], [4.2, 5.69, 29.55], [-3.59, 3.25, 28.81], [3.29, 5.77, 43.6], [1.39, 6.16, 41.9], [-1.63, 1.88, 41.41], [-3.55, 2.25, 39.7], [3.27, 5.77, 36.36], [1.37, 6.12, 34.65], [-1.58, 1.88, 34.23], [-3.43, 2.21, 32.52], [-0.51, 6.55, 43.6], [-2.4, 6.95, 41.9], [-0.11, 8.13, 41.41], [-2.03, 8.5, 39.7], [-0.53, 6.57, 36.32], [-2.43, 6.92, 34.62], [-0.14, 8.11, 34.1], [-2.14, 8.55, 32.49], [-4.3, 7.33, 43.6], [-6.19, 7.73, 41.9], [-3.9, 8.91, 41.41], [-5.83, 9.28, 39.7], [-4.32, 7.3, 36.34], [-6.21, 7.7, 34.62], [-3.98, 8.89, 34.22], [-5.83, 9.32, 32.46], [2.53, 2.65, 43.6], [0.64, 3.04, 41.9], [2.92, 4.23, 41.41], [1.0, 4.6, 39.7], [2.53, 2.64, 36.35], [0.64, 3.07, 34.64], [2.92, 4.21, 34.18], [1.05, 4.56, 32.44], [-1.26, 3.43, 43.6], [-3.16, 3.82, 41.9], [-0.87, 5.01, 41.41], [-2.79, 5.38, 39.7], [-1.27, 3.46, 36.34], [-3.15, 3.85, 34.63], [-0.88, 5.0, 34.11], [-2.8, 5.39, 32.41], [-5.06, 4.21, 43.6], [-6.95, 4.6, 41.9], [-4.66, 5.79, 41.41], [-6.59, 6.16, 39.7], [-5.06, 4.19, 36.32], [-6.96, 4.61, 34.65], [-4.71, 5.75, 34.11], [-6.64, 6.17, 32.45], [-8.85, 4.99, 43.6], [5.19, 5.38, 41.9], [-8.46, 6.57, 41.41], [0.24, 1.47, 39.7], [-8.85, 4.99, 36.37], [5.18, 5.39, 34.68], [-8.5, 6.56, 34.18], [0.27, 1.45, 32.44]], "largest_force_eV_per_A": 0.06}, "notes_on_the_results": {"warnings": ["Bi₂SiO₅'s bare levels, and so the dipole, are those of its partly filled plane, and may be far from a real surface's. So may the line-up, where the crystals hardly bond.", "The joined cell has rearranged, moving an atom of Bi in Bi₂SiO₅ by 2.4 Å, and another search could end elsewhere.", "Alone, the slab of Bi₂SiO₅ has rearranged, moving an atom of Bi by 2.5 Å, much as in the joined cell. Its bare levels are that slab's, and the work is measured against it.", "The comparison with measurements had no search of the whole zone, and took every spin–orbit shift from r²SCAN, so it doesn't test how the edges of Bi₂SiO₅ are found here."]}, "run_times": ["structure search with the learned potential PET-MAD and D3 (200 atoms): 848 s on 16 vCPUs (AMD EPYC).", "r²SCAN+rVV10 potentials and edges of a bulk crystal in our DFT code (16 atoms): 6 s on 16 vCPUs (AMD EPYC).", "HSE06 band edges of a bulk crystal in our DFT code (16 atoms): 21 s on 16 vCPUs (AMD EPYC).", "r²SCAN+rVV10 relaxation of a slab in our DFT code, 3 runs (56 to 200 atoms): 123 to 603 s each on 16 vCPUs (Intel Xeon).", "r²SCAN+rVV10 single point of a slab in our DFT code (200 atoms): 671 s on 60 vCPUs (Intel Xeon).", "r²SCAN+rVV10 single point of a slab in our DFT code, 2 runs (56 to 144 atoms): 106 to 296 s each on 16 vCPUs (AMD EPYC, Intel Xeon).", "HSE06 band edges of Bi₂SiO₅, at listed points and over the zone, in our DFT code (16 atoms): 19 s on 16 vCPUs (AMD EPYC).", "HSE06 band edges of Bi₂SiO₅ over the zone, without and with spin–orbit coupling, each started from r²SCAN, in our DFT code (16 atoms): 125 s on 16 vCPUs (Intel Xeon)."]}